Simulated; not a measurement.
{"formula": "Ca3Pd4Sn4", "space_group": "I-43m", "property": "Bader charges", "method": {"name": "r²SCAN, with Bader's analysis of the density", "program": "our DFT code", "known_error": "In our tests on over 100 crystals, our DFT code's and VASP's mean charges of an element differed by 0.01 e in the median, and by about 0.3 e at most, in perchlorates, where our DFT code's match a calculation with all the electrons."}, "notes": ["A Bader charge is not an oxidation state: in a salt it's usually smaller, and in an alloy it also counts how the atoms share the space.", "Our own script averages the atoms' charges, and gives any maximum of the density on a bond between two like atoms of a non-metal or metalloid to those atoms.", "Electrons between the atoms, as in an electride, count as an atom's unless the density has a maximum there.", "The values leave out spin–orbit coupling."], "values": {"mean_charges_e": {"Ca": 1.41, "Pd": -0.9, "Sn": -0.16}, "mean_basin_volumes_Å3": {"Ca": 16.3, "Pd": 23.8, "Sn": 30.5}}, "structure": {"cell": {"a": 8.104}, "sites": [["Ca", "6b", 0, 0.5, 0.5], ["Pd", "8c", 0.1318, 0.1318, 0.1318], ["Sn", "8c", 0.311, 0.311, 0.311]], "relaxed_in": "r²SCAN", "starting_structure": "a guess, made by putting other elements into a known structure and scaling its cell"}, "ground_state": {"method": "r²SCAN", "program": "our DFT code", "energy_above_hull_meV_per_atom": 113, "magnetic_order": "none"}, "run_times": {"this_property": ["Our DFT code, r²SCAN single point with Bader charges (11 atoms, 7×7×7 k-mesh): 35 s on 4 vCPUs (Intel Xeon)."]}}